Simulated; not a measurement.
{"film": "amorphous In–Ga–Zn oxide (In:Ga:Zn = 10:1:1)", "defect": "one added Cl", "series": "Added Cl atoms in amorphous In–Ga–Zn oxide (In:Ga:Zn = 10:1:1), from site to site", "method": "Plane-wave PAW DFT in our DFT code, at the one k-point (¼, ¼, ¼) and at the film's own fixed lattice. r²SCAN found the structures, with the middle of a smooth cutoff at 330 eV in the searches and then at 540 eV. HSE06, DD-PBE0 and HISS are single points at those structures, at 510 eV. DD-PBE0 has 1/ε∞ = 0.25 of exact exchange, by the film's calculated ε∞, and HISS is a double range-separated hybrid. An even number of electrons was relaxed without spin, and then tested for a lower magnetic state in r²SCAN, but not in the hybrids. \"HSE06, relaxed\" is no single point, but has each structure converged again in HSE06. At each charge DFT relaxed starting structures about the site. Where a first round of those gave a form of the wanted sort, with an even number of electrons, a learned potential proposed more. The lowest form of that sort was taken, which needn't be the lowest in the cell. Where hops were searched, it then settled, step by step, into any lower minimum that it reaches with its charge kept, either over less than 0.2 eV or, if that minimum is no hop away, by a way no higher than its lowest hop. The film wasn't annealed about it. Only the ion Cl⁻ was searched, between the film's atoms or in the place of an O that it pushes out. The first starts lay within about 3.5 Å of the chosen O, and were followed wherever they relaxed to. A hop moves the defect by over 1.5 Å, or changes which anions are bonded to each other. It keeps its charge all the way, and in r²SCAN has a barrier back of at least 0.15 eV. Ways on which the charge leaves for a band weren't aimed at, and don't count. A move of under 2.5 Å counts only if the ion both loses a metal and gains one. Changing places with an O was hardly searched. A hop may only cross the void that it's in, and leaving that can take several times as much, so the lowest doesn't show how mobile it is. A hop's barrier is r²SCAN's highest saddle over the start, with no zero-point energy or correction for images. Where it has several, those within 0.1 eV of that one were tested too, and some lower ones, as where its prefactor is large. Its rate adds the waiting time over any of them that lengthens the wait by a quarter or more in some method. An untested one may still be the slowest. A rate is along that one way, and counts no time in any minimum but the start. A hop's end may fall further. A single hop may be undone, so these aren't the activation energies of diffusion. Climbing-image nudged elastic bands (NEBs) ran towards the likeliest neighbouring minima. A saddle was sought at each hump, and any that converged was relaxed down both sides, until saddles, or NEBs with no hump, joined the two ends, or a few rounds had run. The lowest hops found are given, with each sort of end in turn. Rates are from harmonic transition-state theory with quantum modes and no thermal expansion, times Skodje and Truhlar's tunnelling factor for a parabolic barrier. A prefactor is one saddle's rate divided by exp(−barrier/kT), so it includes the zero-point energy, which the barrier leaves out. Every method's rate has r²SCAN's prefactor, in which any other mode within 15 cm⁻¹ of zero counts as 15. The modes are the whole cell's, at the lower cutoff. Structures and charges are r²SCAN's. A way that was still unjoined after a few rounds of NEBs was dropped, unless those put it under every joined hop, in which case more were run. In, Ga and Zn count as bonded to O, F or N within 2.65, 2.35 and 2.5 Å, and to Cl within 0.35 more. Two anions are bonded within 2.1 Å, or 2.3 with Cl. A metal's count of O leaves out an added O₂. Its bond to O is broken or made if it passes that length by 0.15 Å on both sides.", "film's_making": "The film is modelled by 7 cubic, periodic and stoichiometric cells of 177 atoms, with no surface and no hydrogen of their own. A learned potential cooled each from a melt, at 30 K/ps from 1,900 to 700 K, at no pressure. Most compositions were cooled more slowly, but those like this one then tend to crystallise. 1 more of this film's cells was dropped for beginning to crystallise. r²SCAN relaxed the cells to zero pressure, though a cube keeps a shear stress of about 1 GPa, and aged them: it put a vacancy (neutral, and +2) or a proton at each O, or a hydride beside each metal atom, relaxed, undid that and relaxed again, and kept any form that was over 0.04 eV lower with no O–O or metal–metal bond. A wider search can still find lower ones. A sputtered or ALD film isn't made so, and its structure may differ.", "known_errors": "At 14 sites of seven such defects in two compositions, r²SCAN's search was repeated with about twice the starts and paths. Two, of F and Cl in an O's place, found lower starts and hadn't ended. Of the others' 14 lowest barriers, eight stayed within 0.05 eV, and six fell, by 3 to 23%, so a lower hop is often missed. Converged again in cells four times as large, in r²SCAN at the lower cutoff, 13 barriers moved by 0.06 eV (root mean square; 4% of their mean), and one of them by about 20%. Another, which moves 26 atoms, didn't converge there. At the same structures, 94 r²SCAN barriers, none of them O₂'s, differed in VASP by 0.05 eV (root mean square; 4% of their mean), and the oxide ion's by 9%. Against the RPA at the same structures, 131 barriers of F, Cl, N₂ and the oxide ion differed by 8% in r²SCAN, 4% in HSE06, 5% in DD-PBE0 and 14% in HISS (root mean squares, over their mean of 1.3 eV). These defects' prefactors weren't tested, and nor was the harmonic approximation.", "lab_check": "We know of no measured barrier or rate that is surely this defect's, so these values are unchecked.", "cell": {"atoms": "In60 Ga6 Zn6 O105", "side_Å": 13.43, "film's_density_g/cm³": 6.57}, "site": "cell 7, site 116, an O that was chosen at random, apart from its cell's others, though its defect then led to a lower form of the cell", "charges": [{"charge": "−1", "start": {"it_is": "a chloride ion", "its_anions": [{"atom": "Cl", "its_metals_(and_how_many_O_each_has)": "In at 2.49 Å (5 O), In at 2.54 Å (4 O)", "Bader_charge_e": -0.64}]}, "search": "21 relaxations at neighbouring places, 30 NEBs and 10 saddles, some of which may be the same", "hops": [{"hop": "Cl moves to another place", "its_move_Å": 2.18, "its_metals": {"kept": "none", "lost": "In2", "gained": "In2"}, "saddles_on_the_way": 1, "film's_change": {"furthest_move": "Cl by 2.18 Å", "move_over_0.5_Å": "1 Cl, 7 O and 2 In", "bonds_broken": "3 In–O and 1 Zn–O", "bonds_made": "4 In–O"}, "saddle": {"its_unstable_mode_moves_most": "Cl", "its_anions": [{"atom": "Cl", "its_metals_(and_how_many_O_each_has)": "In at 2.68 Å (5 O), In at 2.95 Å (5 O)", "Bader_charge_e": -0.72}], "atoms_within_3.5_Å_of_the_moving_Cl_xyz": "Cl 0.00 0.00 0.00; In -1.20 -1.67 -1.71; O 0.26 2.37 -1.48; O 2.51 1.47 0.33; O 2.02 -1.65 1.34; In 0.85 2.75 0.62; O -2.46 -1.69 0.06; Ga -1.60 1.92 -1.71; In 1.21 -0.39 2.76; O -0.60 -1.63 2.52; In 2.99 -0.69 -0.20; O -1.60 0.35 -2.69; Ga -1.35 -2.66 1.19; O -0.35 -3.29 -0.34; O -2.92 1.69 -0.46; In -3.37 -0.01 0.92", "imaginary_wavenumber_cm⁻¹": 58}, "end": {"it_is": "a chloride ion", "its_anions": [{"atom": "Cl", "its_metals_(and_how_many_O_each_has)": "In at 2.54 Å (5 O), In at 2.55 Å (5 O)", "Bader_charge_e": -0.67}]}, "end_over_the_start_eV": {"r²SCAN": 0.33, "HSE06": 0.35, "DD-PBE0": 0.35, "HISS": 0.38, "HSE06, relaxed": 0.36}, "barrier_eV": {"r²SCAN": 0.52, "HSE06": 0.53, "DD-PBE0": 0.54, "HISS": 0.57, "HSE06, relaxed": 0.56}, "barrier's_range_across_methods": {"eV": 0.05, "percent_of_their_mean": 9}, "repeats": [{"method": "Exact exchange with RPA correlation in our DFT code, on r²SCAN's orbitals, with a screening cutoff of 200 eV and at the same k-point and structures. The program warns of so coarse a mesh, but in one InGaZnO₄ cell a 2×2×2 one moved a level and two barriers of vacancies or H by under 0.01 eV (about 1% of a barrier).", "barrier_eV": 0.63}], "zero-point_change_eV": -0.01, "rates": {"100 °C": {"prefactor_THz": 3.2, "log10_of_the_rate_per_second": {"r²SCAN": 5.4, "HSE06": 5.3, "DD-PBE0": 5.2, "HISS": 4.8, "HSE06, relaxed": 4.9}, "range_in_decades": 0.7}, "250 °C": {"prefactor_THz": 3.3, "log10_of_the_rate_per_second": {"r²SCAN": 7.5, "HSE06": 7.4, "DD-PBE0": 7.3, "HISS": 7.0, "HSE06, relaxed": 7.1}, "range_in_decades": 0.5}, "400 °C": {"prefactor_THz": 3.4, "log10_of_the_rate_per_second": {"r²SCAN": 8.6, "HSE06": 8.5, "DD-PBE0": 8.5, "HISS": 8.2, "HSE06, relaxed": 8.3}, "range_in_decades": 0.4}}}, {"hop": "Cl moves to another place", "its_move_Å": 4.67, "its_metals": {"kept": "none", "lost": "In2", "gained": "In2GaZn"}, "saddles_on_the_way": 1, "film's_change": {"furthest_move": "Cl by 4.67 Å", "move_over_0.5_Å": "1 Cl", "bonds_broken": "1 Zn–O", "bonds_made": "1 In–O and 1 Ga–O"}, "saddle": {"its_unstable_mode_moves_most": "Cl", "its_anions": [{"atom": "Cl", "its_metals_(and_how_many_O_each_has)": "Ga at 2.27 Å (4 O), Zn at 2.50 Å (3 O), In at 2.81 Å (5 O)", "Bader_charge_e": -0.67}], "atoms_within_3.5_Å_of_the_moving_Cl_xyz": "Cl 0.00 0.00 0.00; Ga -1.96 0.78 0.83; Zn 2.15 -0.68 -1.08; O 0.93 -2.10 -1.56; O 1.78 1.84 1.13; O -2.63 -0.27 -0.94; In -1.23 -1.91 -1.66; O 2.73 -1.11 0.74; O -1.13 1.89 2.16; O -2.21 2.27 -0.25; In 2.24 0.20 2.31; In -1.91 1.46 -2.15; O -2.88 -0.51 1.83", "imaginary_wavenumber_cm⁻¹": 69}, "end": {"it_is": "a chloride ion", "its_anions": [{"atom": "Cl", "its_metals_(and_how_many_O_each_has)": "Ga at 2.40 Å (4 O), Zn at 2.69 Å (5 O), In at 2.76 Å (5 O), In at 2.91 Å (6 O)", "Bader_charge_e": -0.69}]}, "end_over_the_start_eV": {"r²SCAN": 0.62, "HSE06": 0.53, "DD-PBE0": 0.54, "HISS": 0.47, "HSE06, relaxed": 0.55}, "barrier_eV": {"r²SCAN": 1.35, "HSE06": 1.24, "DD-PBE0": 1.24, "HISS": 1.11, "HSE06, relaxed": 1.24}, "barrier's_range_across_methods": {"eV": 0.24, "percent_of_their_mean": 20}, "zero-point_change_eV": 0.06, "rates": {"100 °C": {"prefactor_THz": 0.074, "log10_of_the_rate_per_second": {"r²SCAN": -7.4, "HSE06": -5.8, "DD-PBE0": -5.8, "HISS": -4.1, "HSE06, relaxed": -5.9}, "range_in_decades": 3.3}, "250 °C": {"prefactor_THz": 0.1, "log10_of_the_rate_per_second": {"r²SCAN": -2.0, "HSE06": -0.9, "DD-PBE0": -0.9, "HISS": 0.3, "HSE06, relaxed": -0.9}, "range_in_decades": 2.3}, "400 °C": {"prefactor_THz": 0.12, "log10_of_the_rate_per_second": {"r²SCAN": 0.9, "HSE06": 1.8, "DD-PBE0": 1.8, "HISS": 2.8, "HSE06, relaxed": 1.8}, "range_in_decades": 1.8}}}], "barriers_of_the_other_hops_that_were_found,_in_r²SCAN_at_the_lower_cutoff_eV": [2.44]}], "note_on_the_runs": "A run of rough relaxations has up to four, with the time of all and the steps of the longest.", "run_times": ["rough r²SCAN relaxations of a search, in our DFT code, 6 runs (178 atoms): 185 to 1,365 s each on 4 vCPUs (AMD EPYC, Intel Xeon).", "rough r²SCAN bands, with their saddles and descents, in our DFT code, 30 runs (178 atoms): 655 to 7,139 s each on 4 vCPUs (AMD EPYC, AMD EPYC 9755, Intel Xeon).", "r²SCAN saddle search and single point, in our DFT code, 2 runs (178 atoms): 307 to 475 s each on 8 vCPUs (AMD EPYC, Intel Xeon).", "single points in HSE06, DD-PBE0, HISS, with the search for lower states, in our DFT code, 4 runs (178 atoms): 768 to 1,540 s each on 16 vCPUs (AMD EPYC, AMD EPYC 9755).", "HSE06 saddle search and single point, in our DFT code, 2 runs (178 atoms): 1,104 to 1,795 s each on 16 vCPUs (Intel Xeon).", "r²SCAN relaxation and single point, in our DFT code, 2 runs (178 atoms): 248 to 367 s each on 8 vCPUs (AMD EPYC, Intel Xeon).", "HSE06 relaxation and single point, in our DFT code, 2 runs (178 atoms): 578 to 698 s each on 16 vCPUs (AMD EPYC).", "the whole cell's rough r²SCAN force constants, by finite differences, in our DFT code, 3 runs (178 atoms): 18,821 to 40,968 s each on 4 vCPUs (AMD EPYC 9755, Intel Xeon).", "single point with r²SCAN, then the RPA, in our DFT code, 2 runs (178 atoms): 368 to 378 s each on one H100."]}